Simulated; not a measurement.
{"formula": "Y3Pt4Sn4", "space_group": "Immm", "property": "electric field gradients and quadrupole couplings", "method": {"name": "r²SCAN", "program": "dft", "known_error": "These runs use's own PAW data, which differ from the ground state's."}, "notes": ["The gradients are for atoms at rest. Vzz is the tensor's principal value of largest size. A site's number counts its element's sites in the structure's order.", "Spin–orbit coupling is left out, which can move the gradients at and beside Pt and Sn. In our tests it moved some heavy elements' by next to nothing, and Bi's in Bi₂Se₃ by over half."], "caution": "Some of these results are doubtful; see the notes after them.", "structure": {"cell": {"a": 3.775, "b": 4.708, "c": 27.228}, "sites": [["Y", "2a", 0, 0, 0], ["Y", "4j", 0.5, 0, 0.353], ["Pt", "4i", 0, 0, 0.2647], ["Pt", "4j", 0.5, 0, 0.0942], ["Sn", "4i", 0, 0, 0.4482], ["Sn", "4j", 0.5, 0, 0.191]], "relaxed_in": "r²SCAN", "starting_structure": "a guess, made by putting other elements into a known structure and scaling its cell"}, "values": {"sites": {"Y1": {"Vzz_1e21_V_per_m2": 5.76, "asymmetry": 0.44}, "Y2": {"Vzz_1e21_V_per_m2": 3.3, "asymmetry": 0.35}, "Pt1": {"Vzz_1e21_V_per_m2": 9.6, "asymmetry": 0.99}, "Pt2": {"Vzz_1e21_V_per_m2": 30.1, "asymmetry": 0.04, "Vzz_axis": "along a"}, "Sn1": {"Vzz_1e21_V_per_m2": -17.5, "asymmetry": 0.47}, "Sn2": {"Vzz_1e21_V_per_m2": 16.8, "asymmetry": 0.23}}}, "ground_state": {"method": "r²SCAN", "program": "dft", "energy_above_hull_meV_per_atom": 175, "magnetic_order": "none"}, "notes_on_the_results": {"notes": ["By Löwdin's projections in the DFT code, Pt1's d orbitals hold 9.09 electrons, and dxy + dx²−y² − (dxz + dyz)/2 − dz² is −0.10, with z along the axis of Vzz; Pt2's d orbitals hold 9.11 electrons, and dxy + dx²−y² − (dxz + dyz)/2 − dz² is −0.15, with z along the axis of Vzz. These counts move charge from anions to cations, so they compare only between sites with like neighbours, and to about 0.03 electron. A positive imbalance makes Vzz more positive, but uneven p orbitals, which aren't counted, often outweigh it.", "The gradient at Pt1 and Pt2 is what is left of large parts that cancel.", "At Y1, Y2, Sn1 and Sn2, a coarser mesh of k-points may change the gradient by up to a quarter, or by 0.04 × 10²¹ V/m² where it is small.", "We haven't compared a gradient at Pt1 and Pt2 with measurement, so the known error doesn't cover it.", "Where the asymmetry is near 1, Vzz's sign and axis say little.", "The remaining notes are on the crystal's structure and ground state.", "The crystal's relaxation moved far from the starting structure."]}, "run_times": {"this_property": ["r²SCAN single point with electric field gradients (11 atoms, 784 k-points): 2.8 min on 4 vCPUs (Intel Xeon).", "r²SCAN single point with electric field gradients on a coarser k-mesh as a check (11 atoms, 392 k-points): 34 s on 4 vCPUs (Intel Xeon).", "r²SCAN single point (11 atoms, 392 k-points): 57 s on 4 vCPUs (Intel Xeon).", "Together these used 17 vCPU-minutes."]}}